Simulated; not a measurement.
{"material": "amorphous Sr₃₉Al₃₃Sc₁₉Si₉ oxide", "family": "silicate, aluminate and oxynitride glasses", "design": {"Al": 33, "Mg": 0, "Sr": 39, "La": 0, "Y": 0, "Sc": 19, "Ta": 0, "Ti": 0, "nitrogen": 0}, "nominal_atomic_percent": {"Sr": 16.6, "Al": 14.04, "Sc": 8.09, "Si": 3.83, "O": 57.45}, "method": "One small cell of this glass, which a learned potential quenched from the melt. r²SCAN in the DFT code relaxed the atoms without spin, in a cell whose volume the potential had set, and HSE06 was run on the result. A gap lies between a cell's highest filled and lowest empty levels at Γ, so tail and defect states count. The formation energy is from the elements' crystals and O₂ and N₂ molecules, with no correction. The quench is many orders of magnitude faster than any real melt's, and the glass has no hydrogen or pores, so a deposited film may be denser or lighter. This composition may crystallise or unmix when it is really melted.", "check_against_measurements": "None of these values has been checked against measurements.", "atoms_in_the_cell": {"Al": 11, "O": 46, "Sc": 7, "Si": 3, "Sr": 13}, "shows_crystalline_order": false, "formation_energy_ev_per_atom": -3.281, "r2scan_gap_ev": 3.842, "hse06_gap_ev": 4.857, "relaxation": {"converged": true, "steps": 7, "energy_change_ev": -0.108, "largest_force_left_ev_per_angstrom": 0.051}, "structure_from_the_learned_potential": {"cubic_cell_side_angstrom": 10.541, "positions_angstrom": {"Al": [[10.132, 4.763, 7.021], [8.653, 7.908, 4.495], [0.365, 10.126, 0.598], [8.083, 9.268, 10.313], [0.859, 4.407, 9.911], [6.039, 4.47, 7.406], [2.274, 9.876, 8.67], [5.39, 9.175, 8.334], [5.278, 7.097, 6.076], [6.874, 9.991, 2.686], [7.598, 5.018, 4.814]], "O": [[6.612, 9.777, 9.453], [0.271, 0.726, 1.943], [4.333, 4.558, 7.67], [8.482, 7.678, 9.614], [7.205, 5.185, 8.516], [5.566, 8.555, 5.173], [1.1, 8.688, 8.177], [4.592, 5.957, 0.647], [10.103, 4.42, 0.548], [2.956, 7.62, 2.089], [7.281, 3.402, 4.027], [0.087, 3.612, 3.427], [6.949, 1.26, 2.382], [8.664, 4.38, 6.08], [2.769, 5.002, 2.487], [2.238, 3.434, 10.329], [5.487, 10.482, 7.199], [4.925, 6.385, 3.212], [10.115, 2.054, 5.545], [8.147, 8.122, 6.185], [4.783, 2.693, 3.215], [10.44, 3.797, 8.476], [7.46, 9.015, 1.375], [6.391, 1.182, 4.881], [1.849, 0.051, 10.244], [9.47, 10.305, 10.095], [3.587, 6.831, 5.758], [6.477, 2.814, 7.136], [8.163, 0.654, 7.0], [8.059, 6.367, 3.832], [10.357, 7.927, 4.19], [2.256, 0.62, 7.49], [9.942, 6.401, 7.602], [8.175, 2.233, 9.529], [5.055, 1.665, 9.815], [7.345, 4.318, 0.901], [5.134, 9.72, 2.772], [2.498, 9.396, 4.597], [6.194, 5.507, 5.859], [0.902, 4.477, 5.859], [5.774, 7.55, 7.74], [1.348, 6.072, 9.725], [3.803, 9.015, 9.04], [8.0, 9.535, 3.995], [2.111, 2.44, 4.672], [0.311, 8.365, 0.754]], "Sc": [[3.998, 8.359, 3.808], [7.951, 6.967, 7.826], [8.429, 4.131, 9.819], [6.995, 9.889, 5.86], [6.659, 1.279, 8.604], [8.019, 2.313, 5.895], [0.067, 7.562, 9.434]], "Si": [[3.775, 6.207, 2.04], [0.636, 3.145, 4.878], [6.242, 2.152, 3.58]], "Sr": [[9.007, 2.603, 1.876], [1.303, 7.544, 6.032], [6.913, 6.589, 1.61], [3.612, 6.44, 9.02], [0.593, 6.469, 2.235], [3.29, 2.53, 8.469], [3.657, 4.566, 4.837], [10.21, 1.191, 8.27], [1.94, 2.676, 2.083], [5.13, 3.52, 0.794], [4.264, 10.245, 0.584], [3.747, 0.638, 5.494], [0.297, 10.349, 4.124]]}}, "structure_relaxed_by_dft": {"cubic_cell_side_angstrom": 10.541, "positions_angstrom": {"Al": [[10.088, 4.779, 7.012], [8.651, 7.903, 4.513], [0.382, 10.085, 0.634], [8.115, 9.285, 10.284], [0.822, 4.351, 9.912], [6.026, 4.506, 7.443], [2.302, 9.857, 8.725], [5.425, 9.191, 8.327], [5.252, 7.104, 6.081], [6.899, 9.979, 2.668], [7.546, 5.037, 4.806]], "O": [[6.657, 9.821, 9.42], [0.262, 0.706, 1.965], [4.354, 4.626, 7.832], [8.494, 7.679, 9.608], [7.255, 5.187, 8.497], [5.547, 8.555, 5.178], [1.291, 8.518, 8.251], [4.586, 6.047, 0.607], [10.074, 4.343, 0.551], [2.919, 7.569, 2.183], [7.225, 3.42, 4.013], [0.148, 3.653, 3.416], [6.987, 1.246, 2.381], [8.629, 4.398, 6.051], [2.854, 4.934, 2.393], [2.173, 3.333, 10.289], [5.489, 10.49, 7.183], [4.956, 6.345, 3.182], [10.107, 2.096, 5.526], [8.132, 8.155, 6.199], [4.778, 2.623, 3.141], [10.388, 3.811, 8.461], [7.483, 9.032, 1.34], [6.39, 1.188, 4.876], [1.89, 10.528, 10.315], [9.546, 10.261, 10.041], [3.58, 6.803, 5.705], [6.425, 2.839, 7.135], [8.148, 0.685, 6.965], [8.022, 6.385, 3.83], [10.354, 7.911, 4.22], [2.203, 0.587, 7.536], [9.923, 6.422, 7.593], [8.156, 2.222, 9.521], [5.057, 1.716, 9.786], [7.302, 4.315, 0.902], [5.159, 9.696, 2.762], [2.514, 9.416, 4.594], [6.156, 5.512, 5.871], [0.878, 4.51, 5.867], [5.775, 7.558, 7.739], [1.315, 6.015, 9.795], [3.873, 9.077, 9.083], [8.001, 9.522, 3.987], [2.126, 2.477, 4.709], [0.277, 8.32, 0.783]], "Sc": [[4.004, 8.367, 3.813], [7.953, 6.977, 7.844], [8.4, 4.113, 9.83], [6.989, 9.886, 5.849], [6.644, 1.306, 8.592], [7.968, 2.336, 5.899], [0.09, 7.528, 9.465]], "Si": [[3.798, 6.213, 2.024], [0.648, 3.178, 4.884], [6.242, 2.123, 3.551]], "Sr": [[9.005, 2.636, 1.928], [1.32, 7.514, 6.039], [6.912, 6.602, 1.582], [3.527, 6.552, 9.028], [0.614, 6.424, 2.245], [3.28, 2.552, 8.423], [3.74, 4.563, 4.733], [10.196, 1.24, 8.253], [1.927, 2.637, 2.06], [5.075, 3.597, 0.745], [4.341, 10.308, 0.59], [3.715, 0.636, 5.546], [0.291, 10.331, 4.143]]}}, "run_times": ["a learned potential's quench at 7 K/ps in LAMMPS, 4 melts to a run, 4 runs (397 to 400 atoms): 3,093 to 3,905 s each on 4 vCPUs (AMD EPYC).", "a learned potential's quench of 6 small cells in LAMMPS (80 atoms): 188 s on 4 vCPUs (AMD EPYC).", "r²SCAN relaxation, 6 runs (80 to 82 atoms): 29 to 87 s each on 16 vCPUs (AMD EPYC, Intel Xeon).", "r²SCAN single point, 6 runs (80 to 82 atoms): 7 to 13 s each on 16 vCPUs (Intel Xeon).", "HSE06 single point, 6 runs (80 to 82 atoms): 30 to 61 s each on 16 vCPUs (Intel Xeon)."]}